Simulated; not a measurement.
{"property": "migration barrier, by several methods", "host": "TiO2", "host_structure": "rutile", "defect": "vacancy of O", "charge": 2, "unpaired_electrons": 0, "definition": "One hop of an atom of O into the fully charged vacancy, over the shortest distance between two sites of that element (in r²SCAN's perfect crystal, 2.54 Å), counted from the lower of its two ends. It had one elastic band, and no other path or form was sought, so it needn't be the barrier to long-range diffusion. That charge needn't be the stable one. This hop runs at 90° to the c axis, which lies along z.", "in_every_method": "The structures are r²SCAN's, in fixed supercells on the host's r²SCAN lattice, and the other methods' values are at those. A method shares the doubts of those that it builds on. There is no zero-point, thermal or spin–orbit term, and the two functionals have no added dispersion term. The supercells have no spin polarisation. A charged cell has a uniform background, and no correction, which would nearly cancel in a barrier.", "check_against_measurements": "The measured barriers were in cubic halides, LiH, MgO and SrTiO₃, and all but one were under 1 eV, so they say little of other oxides, nitrides or higher charges, whose errors may be several times as large.", "methods": [{"method": "r²SCAN", "program": "dft", "how": "Plane-wave PAW DFT at 520 eV, in 270 sites. The structures were relaxed with one mean-value k-point, and the value is from single points with 2×2×2 k-points.", "known_error": "It missed 18 measured barriers of vacancies in simple salts and oxides by 0.10 eV on average (at worst 0.34 too low).", "barrier_eV": 0.76, "energies_of_the_band's_images_as_relaxed_eV": [0.0, 0.2, 0.55, 0.76, 0.55, 0.2, 0.0]}, {"method": "HSE06", "program": "dft", "how": "r²SCAN's value, plus the change from r²SCAN to HSE06 in self-consistent single points, in 72 sites at 520 eV with 2×2×2 k-points.", "known_error": "It missed 18 measured barriers of vacancies in simple salts and oxides by 0.12 eV on average (at worst 0.38 too low).", "barrier_eV": 0.59}, {"method": "RPA+ on r²SCAN's orbitals", "program": "dft", "how": "r²SCAN's value, plus the change from r²SCAN to exact exchange with random-phase correlation and a local short-range correction, evaluated once on r²SCAN's orbitals. That is for the whole cell of 72 sites at 500 eV, without the cores' correlation, at the one k-point (½, ½, 0).", "known_error": "It missed 18 measured barriers of vacancies in simple salts and oxides by 0.09 eV on average (at worst 0.33 too low). Another k-point moved its change by up to 0.24 eV in a test with a small gap, and by 0.03 or less in four others.", "barrier_eV": 0.84, "each_run_with_its_scf": ["10.6 minutes on 32 vCPUs, with 17 GiB", "10.0 minutes on 32 vCPUs, with 17 GiB"]}, {"method": "RPA+ on HSE06's orbitals", "program": "dft", "how": "HSE06's value, plus the change from HSE06 to exact exchange with random-phase correlation and a local short-range correction, evaluated once on HSE06's orbitals. That is for the whole cell of 72 sites at 500 eV, without the cores' correlation, at the one k-point (½, ½, 0).", "known_error": "It missed 18 measured barriers of vacancies in simple salts and oxides by 0.09 eV on average (at worst 0.34 too low). Other k-points moved its change by up to 0.05 eV in five hops in Si and Ge.", "barrier_eV": 0.81, "each_run_with_its_scf": ["12.6 minutes on 32 vCPUs, with 21 GiB", "14.7 minutes on 32 vCPUs, with 21 GiB"]}, {"method": "CCSD(T) embedded in RPA+", "program": "dft", "how": "The value in RPA+ on HSE06's orbitals, plus the change when coupled cluster with singles, doubles and perturbative triples replaces it for 64 electrons on and around 5 O and 3 Ti, in the same cell and at the same k-point. It keeps about 8 to 11 virtual natural orbitals for each occupied one, with an MP2 correction for more. The rest of the crystal stays in RPA+.", "known_error": "It missed 18 measured barriers of vacancies in simple salts and oxides by 0.09 eV on average (at worst 0.34 too low). A larger region or more virtual orbitals moved it by up to 0.03 eV in five simple closed-shell hops.", "barrier_eV": 0.79, "each_run_with_its_scf_and_rpa": ["41.1 minutes on 32 vCPUs, with 36 GiB", "38.5 minutes on 32 vCPUs, with 37 GiB"]}], "warnings_in_those_runs": {"correlation_precision": "With these settings, the correlated method runs partly below double precision."}, "structures": {"about": "r²SCAN's places in the smaller cell, in Å, of the atoms near the change, at the minimum and then at the saddle, where like atoms are paired by nearness. A star marks CCSD(T)'s region.", "unit_cell_ang": [[0.0, 0.0, 2.953], [4.597, 0.0, 0.0], [0.0, 4.597, 0.0]], "supercell_ang": [[9.194, 0.0, 0.0], [0.0, 9.194, 0.0], [4.597, 4.597, 8.86]], "atoms": ["O* 0.00 0.00 0.00 → 0.80 0.80 0.00", "Ti* 0.65 0.65 1.67 → 0.78 0.81 1.76", "Ti* 0.65 0.65 -1.67 → 0.81 0.78 -1.76", "Ti* -1.49 -1.47 0.00 → -1.65 -1.65 0.00", "O* -0.54 2.19 1.47 → -0.60 2.20 1.52", "O* 2.19 -0.54 -1.47 → 2.20 -0.60 -1.52", "O* 2.19 -0.54 1.46 → 2.21 -0.61 1.52", "O* -0.54 2.19 -1.46 → -0.61 2.20 -1.52", "O -2.36 -0.58 1.48 → -2.32 -0.55 1.44", "O -2.36 -0.58 -1.48 → -2.31 -0.55 -1.44", "O -0.58 -2.36 -1.48 → -0.55 -2.32 -1.44", "O -0.58 -2.36 1.49 → -0.55 -2.31 1.44", "O -0.14 -0.14 -3.04 → -0.11 -0.12 -3.05", "O -0.14 -0.14 3.04 → -0.12 -0.11 3.05", "Ti -1.49 3.06 -0.03 → -1.46 3.06 -0.03", "Ti 3.07 -1.48 0.03 → 3.06 -1.46 0.03"]}, "run_times": ["r²SCAN relaxation of the crystal, in the DFT code (6 atoms): 14 s on 16 vCPUs (AMD EPYC).", "r²SCAN relaxation, in the DFT code, 4 runs (71 to 269 atoms): 18 to 160 s each on 16 vCPUs (AMD EPYC).", "r²SCAN elastic band, in the DFT code, 2 runs (71 to 269 atoms): 48 to 362 s each on 32 vCPUs (AMD EPYC).", "r²SCAN single point, in the DFT code, 4 runs (71 to 269 atoms): 17 to 239 s each on 16 vCPUs (AMD EPYC).", "HSE06 single point, in the DFT code, 2 runs (71 atoms): 72 to 92 s each on 16 vCPUs (AMD EPYC).", "RPA+ single point on r²SCAN's orbitals, in the DFT code, 2 runs (71 atoms): 603 to 635 s each on 32 vCPUs (AMD EPYC).", "RPA+ single point on HSE06's orbitals, in the DFT code, 2 runs (71 atoms): 759 to 882 s each on 32 vCPUs (AMD EPYC).", "CCSD(T) within RPA+ single point on HSE06's orbitals, in the DFT code, 2 runs (71 atoms): 2,309 to 2,470 s each on 32 vCPUs (AMD EPYC)."]}